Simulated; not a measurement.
{"material": "R-3m Pt₃Te₄(0001) on Cmce Ba₂PdF₆(111)", "family": "metals on semiconductors and insulators", "design": {"substrate": "Ba2PdF6", "film": "Pt3Te4", "fit": 1}, "method": "One abrupt interface between two stoichiometric slabs in vacuum, at 0 K, with the film strained to the substrate. Indices are on the axes of each space group's standard setting. Each crystal was relaxed beforehand in r²SCAN+rVV10 in VASP. The learned potential PET-MAD ranked its faces and endings, and with D3 chose the arrangement, and but for magnetic metals and some other magnets set the film's thinning and inner displacements and each slab's far face, which DFT holds as they are. r²SCAN+rVV10 in our DFT code (PAW, 480 eV, dipole correction) relaxed up to 6 Å on each side of the interface, and the same atoms of each slab alone, for up to three pairs of endings. The values are those of the pair with the highest work of separation less the cost of its two cuts, which is the potential's less what the bare slabs gain in DFT. Band edges are those of the unstrained bulk crystals in HSE06, plus any spin–orbit shift from r²SCAN in VASP, lined up by the atoms' potentials in each slab's middle, and followed to the interface along any field there.", "check_against_measurements": {"summary": "The barriers were compared with published measurements on 249 pairs, whatever face was measured and with a pair's two barriers related by its measured gap, and were 0.45 eV off for electrons and 0.53 for holes (root mean square), with the largest misses on wide gaps. Their differences between two substrates under one metal beat predicting none, though for electrons only narrowly without the gaps of over 5 eV, but those between two metals on one substrate didn't: they were 0.44 eV off against 0.38, though 70% of those measured at 0.2 eV or more had the right sign. The works were compared with those of 62 pairs, mostly from liquid drops on ceramics or glass and then raised by 28% (the median by which the solid metals' calculated surface energies exceed their liquids' measured surface tensions), and were 0.76 J/m² too high on average, most of all on nitrides, SiC and diamond, and their differences were worse than predicting none (1.04 against 0.54 J/m²). The dipole is unchecked. Where two metals' barriers were calculated to differ by 0.65 eV or more, the measured difference was typically a third of that, so a ranking of metals is the calculation's, and may not hold in real contacts. The 25 electron barriers that were calculated at 0.6 eV or less, with 1.5 eV or more for holes, were 0.5 eV too low on average. About a fifth of the library was added after this comparison: most of its magnets, ordered alloys and semimetals, every crystal of over 24 atoms, and those with Pr, Nd or a noble gas. Eleven electron barriers with those metals, seven of them Cr's, were then 0.77 eV off, or 0.43 without Cr on BN, which was 2.2 eV too low. Three more were stopped unfinished.", "properties": {"electron barrier": {"bar": "missed, with an error in a change of substrate of 0.63 eV, against a bar of 0.40 and 1.31 for predicting no change", "least_change_taken_as_resolved": "0.65 eV"}, "hole barrier": {"bar": "missed, with an error in a change of substrate of 0.80 eV, against a bar of 0.40 and 1.71 for predicting no change", "least_change_taken_as_resolved": "0.8 eV"}}, "failed": {"a barrier's change between two metals on one substrate": "an error of 0.44 eV, against a bar of 0.40 and 0.38 for predicting no change", "work of separation": "an error in a change of 1.04 J/m², against a bar of 0.45 and 0.54 for predicting no change"}}, "known_limit": "Against measurements of liquid metals on crystals with a gap, this method's works of separation did worse than predicting no change. They are those of ideal, clean faces, and can be many times the measured ones, above all on diamond, SiC and nitrides. Our DFT code often warns that a k-mesh, which is shifted off Γ, lacks the crystal's symmetry. For 107 bulk crystals with that warning, the HSE06 gaps were within 0.1 eV of VASP's. Its effect on the slabs is untested.", "warnings": ["Nothing tests how far the two crystals would react in time, or whether this interface could be grown. Other faces, endings or oxygen contents can give very different values."], "caution": "Some of these results are doubtful; see the notes after them.", "substrate": {"formula": "Ba2PdF6", "space_group": "Cmce", "lattice_lengths_A": [17.05, 6.141, 6.14], "face": "(111)", "cells_in_the_ending": 1, "outer_planes_before_relaxing": "F, Ba at 0.4 Å, BaF at 1.6 Å, F₂ at 2.1 Å (the cut goes through a plane of F₃, and leaves it partly filled, with F)", "on_the_relaxed_bare_face": "each element's outermost atom lies at a depth of 0.0 Å for F, 0.8 Å for Ba and 2.4 Å for Pd", "hse06_gap_eV": 4.02, "r2scan_rvv10_gap_without_spin_orbit_coupling_eV": 2.19, "spin_orbit_coupling_included": true, "bare_ionisation_energy_eV": 6.07, "bare_electron_affinity_eV": 2.04}, "film": {"formula": "Pt3Te4", "space_group": "R-3m", "lattice_lengths_A": [3.997, 3.997, 36.232], "face": "(0001)", "cells_in_the_ending": 1, "outer_planes_before_relaxing": "Te, Pt at 1.2 Å, Pt at 2.7 Å", "on_the_relaxed_bare_face": "each element's outermost atom lies at a depth of 0.0 Å for Te and 1.2 Å for Pt", "note": "The lattice lengths are the unstrained crystal's, and the bare levels the strained film's.", "bare_work_function_eV": 4.76}, "fit": "11 cells of Pt₃Te₄(0001) on 2 of Ba₂PdF₆(111), with [4-510] along [11-2], in 152.8 Å² and 257 atoms; the film is strained by +3.6% and −3.1% in the plane and +0.3% along its normal", "values": {"electron_barrier_eV": 2.44, "hole_barrier_eV": 1.58, "work_of_separation_J_per_m2": 0.21, "shortest_distance_across_A": 2.97, "interface_dipole_eV": 0.28}, "standard_errors": {"electron_barrier_eV": 0.16, "hole_barrier_eV": 0.16, "interface_dipole_eV": 0.1}, "definitions": {"electron_barrier_eV": "The substrate's conduction edge less the Fermi level.", "hole_barrier_eV": "The Fermi level less the substrate's valence edge.", "work_of_separation_J_per_m2": "The energy to part the interface into two relaxed slabs, with the film still strained.", "shortest_distance_across_A": "The shortest distance between an atom of the substrate and one of the film.", "interface_dipole_eV": "How far joining raises the film's levels against the substrate's, from where a common vacuum level puts them.", "standard_errors": "Rough allowances for tied endings, a field in a slab, charge in r²SCAN's bands or a semimetal's gap on the k-mesh. They aren't statistical, and leave out the method's own error."}, "search": ["the learned potential PET-MAD, with D3's dispersion, relaxed 32 placings of 2 pairs of endings, and has a work of separation of 0.21 J/m² for this one", "Ba₂PdF₆ ends, before relaxing and in one cell of its face, in F, Ba at 0.4 Å, BaF at 1.6 Å, F₂ at 2.1 Å (the cut goes through a plane of F₃, and leaves it partly filled, with F)", "Pt₃Te₄ ends, before relaxing and in one cell of its face, in Te, Pt at 1.2 Å, Pt at 2.7 Å"], "other_endings": ["in the same DFT with Pt₃Te₄ ending in Te, Pt at 1.4 Å, Te at 2.8 Å, which ranks 0.01 J/m² behind: electron barrier 2.12 eV, hole barrier 1.90 eV, dipole +0.48 eV and work of separation 0.20 J/m², with a bare work function of 4.65 eV for Pt₃Te₄ and Te–F nearest across (its joined cell's furthest atom, of F, moved 2.59 Å; less sure, for a rearranged joined cell and a rearranged bare slab)", "another pair of endings ties with the first, in this ranking or in the potential's alone, so its values could have come first"], "bonding": "shortest distance across 2.97 Å (Te–F, the film's atom first); contacts within 1.17 times their covalent radii and 0.7 Å of both atoms' shortest: Te–Ba 2.6 per nm² at 3.46–4.06 Å", "structure": {"cell_A": [[-6.512, 8.797, 0.0], [-10.855, -8.797, 0.0], [0.0, 0.0, 48.0]], "symbols": "F Ba F Ba F F F F Pd Pd F F F F F Ba Ba F F Ba Ba F F F F F Pd Pd F F F F F Ba Ba F F Ba Ba F F F F F Pd Pd F F F F F Ba Ba F F Ba Ba F F F F F Pd Pd F F F F F Ba Ba F F Ba Ba F F F F F Pd Pd F F F F Ba F Ba F F Ba F Ba F F F F Pd Pd F F F F F Ba Ba F F Ba Ba F F F F F Pd Pd F F F F F Ba Ba F F Ba Ba F F F F F Pd Pd F F F F F Ba Ba F F Ba Ba F F F F F Pd Pd F F F F F Ba Ba F F Ba Ba F F F F F Pd Pd F F F F Ba F Ba F Te Pt Te Te Pt Pt Te Te Pt Te Te Pt Pt Te Te Pt Te Te Pt Pt Te Te Pt Te Te Pt Pt Te Te Pt Te Te Pt Pt Te Te Pt Te Te Pt Pt Te Te Pt Te Te Pt Pt Te Te Pt Te Te Pt Pt Te Te Pt Te Te Pt Pt Te Te Pt Te Te Pt Pt Te Te Pt Te Te Pt Pt Te", "substrate_atoms": 180, "positions_from_the_learned_potential_A": [[-10.91, -8.53, 6.83], [-12.02, -6.46, 7.53], [-10.69, -6.42, 9.66], [-7.13, 7.18, 8.45], [-2.13, 0.36, 8.69], [-10.82, -4.03, 7.93], [-5.55, 2.82, 9.4], [-2.74, 3.01, 9.46], [-4.27, 4.26, 9.76], [-10.68, -4.42, 9.92], [-5.74, 5.58, 10.0], [-13.84, -3.11, 10.11], [-10.41, -4.77, 11.79], [-13.11, -0.22, 11.01], [-6.48, 8.42, 10.68], [-6.53, 1.2, 11.22], [-2.25, 1.03, 11.22], [-10.74, -2.5, 10.45], [-4.34, 2.24, 12.3], [-6.51, 6.36, 12.52], [-13.04, -2.36, 12.45], [-15.24, -0.91, 12.88], [-10.84, -0.97, 12.96], [-4.33, 4.92, 13.01], [-1.39, 1.86, 13.66], [-7.29, 1.85, 13.67], [-10.85, -5.58, 14.01], [-4.34, 3.21, 14.01], [-12.24, -4.22, 14.35], [-7.29, 4.57, 14.36], [-4.34, 1.51, 15.01], [-6.49, 7.35, 15.04], [-13.05, -1.46, 15.08], [-2.17, 0.03, 15.44], [-6.51, 0.03, 15.44], [-4.34, 4.23, 15.7], [-10.86, -7.67, 16.52], [-13.02, -3.47, 16.79], [-6.51, 5.33, 16.79], [-10.83, -1.98, 17.14], [-15.22, -1.99, 17.19], [-10.86, -4.95, 17.21], [-5.73, 0.78, 17.87], [-2.95, 0.78, 17.87], [-4.34, 2.14, 18.22], [-10.85, -6.65, 18.22], [-5.73, 3.5, 18.56], [-2.95, 3.5, 18.57], [-10.85, -8.36, 19.22], [-13.0, -2.52, 19.25], [-6.53, 6.27, 19.29], [-15.2, -1.04, 19.65], [-10.85, -1.04, 19.65], [-10.85, -5.64, 19.91], [-4.34, 0.05, 20.73], [-6.51, 4.26, 20.99], [-13.02, -4.54, 20.99], [-4.32, 5.74, 21.35], [-10.88, -3.06, 21.39], [-4.34, 2.78, 21.42], [-10.07, -0.29, 22.07], [-15.98, -0.29, 22.08], [-10.85, -7.73, 22.42], [-4.34, 1.07, 22.42], [-12.25, -6.36, 22.77], [-7.29, 2.43, 22.77], [-13.07, -0.67, 23.31], [-6.48, 5.32, 23.46], [-13.02, -3.68, 23.53], [-10.96, -2.11, 23.91], [-15.1, -2.11, 24.03], [-4.27, 2.09, 24.1], [-6.65, 6.84, 25.92], [-12.96, -5.74, 25.27], [-6.3, 3.31, 25.16], [-10.8, -4.18, 25.78], [-4.19, 4.59, 25.51], [-0.66, 0.46, 24.72], [-13.05, -1.69, 25.83], [-11.87, -1.61, 28.3], [-4.62, -0.04, 26.58], [-9.5, -0.07, 26.55], [-6.29, 1.08, 26.66], [-3.49, 1.55, 26.88], [-6.37, 8.16, 28.43], [-6.64, 3.84, 27.67], [-9.87, -3.15, 28.04], [-10.98, -6.9, 26.96], [-7.82, 1.87, 28.66], [-10.17, -5.03, 29.75], [-8.74, 0.27, 6.83], [-9.85, 2.34, 7.53], [-8.52, 2.37, 9.66], [-9.31, -1.62, 8.45], [-10.82, 0.36, 8.69], [-8.65, 4.77, 7.93], [-7.73, -5.98, 9.4], [-11.43, 3.01, 9.46], [-6.44, -4.53, 9.76], [-8.51, 4.38, 9.92], [-7.91, -3.21, 10.0], [-5.15, -3.11, 10.11], [-8.24, 4.02, 11.79], [-4.42, -0.22, 11.01], [-8.65, -0.38, 10.68], [-15.21, 1.2, 11.22], [-10.94, 1.03, 11.22], [-8.57, 6.3, 10.45], [-13.02, 2.24, 12.3], [-8.69, -2.44, 12.52], [-4.36, -2.36, 12.45], [-6.56, -0.91, 12.88], [-2.15, -0.97, 12.96], [-6.51, -3.87, 13.01], [-10.07, 1.86, 13.66], [-9.46, -6.94, 13.67], [-8.68, 3.21, 14.01], [-13.02, 3.21, 14.01], [-10.07, 4.58, 14.35], [-9.46, -4.22, 14.36], [-13.02, 1.51, 15.01], [-8.66, -1.45, 15.04], [-4.36, -1.46, 15.08], [-10.85, 0.03, 15.44], [-15.19, 0.03, 15.44], [-6.51, -4.57, 15.7], [-8.69, 1.13, 16.52], [-4.34, -3.47, 16.79], [-8.68, -3.47, 16.79], [-8.66, 6.82, 17.14], [-6.53, -1.99, 17.19], [-8.69, 3.85, 17.21], [-14.42, 0.78, 17.87], [-11.63, 0.78, 17.87], [-13.02, 2.14, 18.22], [-8.68, 2.14, 18.22], [-7.9, -5.29, 18.56], [-11.63, 3.5, 18.57], [-8.68, 0.44, 19.22], [-4.32, -2.52, 19.25], [-8.71, -2.53, 19.29], [-6.51, -1.04, 19.65], [-2.17, -1.04, 19.65], [-8.68, 3.16, 19.91], [-13.03, 0.05, 20.73], [-8.68, -4.54, 20.99], [-10.85, 4.26, 20.99], [-6.49, -3.05, 21.35], [-8.71, 5.73, 21.39], [-13.03, 2.78, 21.42], [-1.39, -0.29, 22.07], [-7.29, -0.29, 22.08], [-8.68, 1.07, 22.42], [-13.02, 1.07, 22.42], [-10.07, 2.43, 22.77], [-9.46, -6.37, 22.77], [-4.37, -0.63, 23.45], [-8.73, -3.58, 23.48], [-10.82, 5.22, 23.54], [-8.69, 6.74, 23.91], [-6.56, -2.17, 23.94], [-13.01, 2.0, 24.15], [-9.0, -1.82, 25.79], [-10.9, 3.15, 25.15], [-8.64, -5.71, 25.14], [-8.69, 4.58, 25.69], [-6.52, -4.33, 25.35], [-10.34, 0.44, 24.86], [-5.72, -1.62, 26.33], [-3.02, -1.24, 26.49], [-13.18, -0.47, 27.38], [-0.21, -0.06, 26.54], [-14.58, 0.68, 26.51], [-13.27, 0.72, 28.96], [-8.72, -0.62, 28.29], [-8.39, -5.16, 27.6], [-8.06, 5.9, 27.95], [-9.95, 1.74, 27.24], [-9.14, -7.2, 28.83], [-9.0, 3.98, 29.26], [-7.67, -5.64, 41.17], [-9.97, -5.32, 39.77], [-8.71, -3.4, 38.39], [-7.64, -5.48, 35.66], [-9.93, -5.14, 34.43], [-15.39, 1.57, 32.95], [-7.6, -5.29, 31.77], [-10.63, 4.76, 41.17], [-6.41, -3.72, 39.77], [-5.16, -1.8, 38.39], [-10.63, 4.91, 35.69], [-6.39, -3.55, 34.43], [-11.82, 3.18, 32.96], [-10.57, 5.14, 31.79], [-7.07, 6.36, 41.17], [-2.86, -2.12, 39.77], [-1.61, -0.2, 38.39], [-7.06, 6.54, 35.69], [-2.86, -1.94, 34.49], [-8.31, 4.81, 33.04], [-7.05, 6.72, 31.79], [-11.02, -3.24, 41.17], [-13.32, -2.92, 39.77], [-12.07, -1.0, 38.39], [-11.0, -3.08, 35.65], [-13.3, -2.73, 34.43], [-12.24, -4.81, 32.99], [-10.97, -2.88, 31.77], [-7.47, -1.64, 41.17], [-9.77, -1.32, 39.77], [-8.51, 0.6, 38.39], [-7.46, -1.48, 35.66], [-9.75, -1.15, 34.42], [-8.68, -3.23, 32.95], [-7.41, -1.27, 31.77], [-3.92, -0.04, 41.17], [-6.22, 0.28, 39.77], [-4.96, 2.2, 38.39], [-3.9, 0.14, 35.7], [-6.2, 0.47, 34.48], [-5.13, -1.62, 32.99], [-3.87, 0.33, 31.81], [-11.22, -7.24, 41.17], [-2.66, 1.88, 39.77], [-12.26, -5.0, 38.39], [-11.17, -7.07, 35.69], [-2.61, 2.06, 34.48], [-1.59, -0.03, 33.02], [-11.21, -6.89, 31.82], [-14.38, -0.84, 41.17], [-16.68, -0.52, 39.77], [-15.42, 1.4, 38.39], [-14.35, -0.67, 35.66], [-16.65, -0.34, 34.45], [-4.75, 6.36, 32.99], [-14.33, -0.52, 31.78], [-10.82, 0.76, 41.17], [-13.12, 1.08, 39.77], [-11.87, 3.0, 38.39], [-10.82, 0.91, 35.65], [-13.1, 1.27, 34.43], [-12.03, -0.82, 32.96], [-10.77, 1.12, 31.75], [-7.27, 2.36, 41.17], [-9.57, 2.68, 39.77], [-8.32, 4.6, 38.39], [-7.26, 2.52, 35.71], [-9.55, 2.85, 34.46], [-8.49, 0.78, 32.98], [-7.19, 2.76, 31.91], [-3.72, 3.96, 41.17], [-6.02, 4.28, 39.77], [-4.76, 6.2, 38.39], [-3.69, 4.13, 35.69], [-6.0, 4.46, 34.49], [-4.89, 2.38, 33.04], [-3.67, 4.31, 31.79]], "relaxed_positions_A": [[-10.91, -8.53, 6.83], [-12.02, -6.46, 7.53], [-10.69, -6.42, 9.66], [-7.13, 7.18, 8.45], [-2.13, 0.36, 8.69], [-10.82, -4.03, 7.93], [-5.55, 2.82, 9.4], [-2.74, 3.01, 9.46], [-4.27, 4.26, 9.76], [-10.68, -4.42, 9.92], [-5.74, 5.58, 10.0], [-13.84, -3.11, 10.11], [-10.41, -4.77, 11.79], [-13.11, -0.22, 11.01], [-6.48, 8.42, 10.68], [-6.53, 1.2, 11.22], [-2.25, 1.03, 11.22], [-10.74, -2.5, 10.45], [-4.34, 2.24, 12.3], [-6.51, 6.36, 12.52], [-13.04, -2.36, 12.45], [-15.24, -0.91, 12.88], [-10.84, -0.97, 12.96], [-4.33, 4.92, 13.01], [-1.39, 1.86, 13.66], [-7.29, 1.85, 13.67], [-10.85, -5.58, 14.01], [-4.34, 3.21, 14.01], [-12.24, -4.22, 14.35], [-7.29, 4.57, 14.36], [-4.34, 1.51, 15.01], [-6.49, 7.35, 15.04], [-13.05, -1.46, 15.08], [-2.17, 0.03, 15.44], [-6.51, 0.03, 15.44], [-4.34, 4.23, 15.7], [-10.86, -7.67, 16.52], [-13.02, -3.47, 16.79], [-6.51, 5.33, 16.79], [-10.83, -1.98, 17.14], [-15.22, -1.99, 17.19], [-10.86, -4.95, 17.21], [-5.73, 0.78, 17.87], [-2.95, 0.78, 17.87], [-4.34, 2.14, 18.22], [-10.85, -6.65, 18.22], [-5.73, 3.5, 18.56], [-2.95, 3.5, 18.57], [-10.85, -8.36, 19.22], [-13.0, -2.52, 19.25], [-6.53, 6.27, 19.29], [-15.2, -1.04, 19.65], [-10.85, -1.04, 19.65], [-10.85, -5.64, 19.91], [-4.34, 0.05, 20.73], [-6.51, 4.26, 20.99], [-13.02, -4.54, 20.99], [-4.32, 5.74, 21.35], [-10.88, -3.06, 21.39], [-4.34, 2.78, 21.42], [-10.07, -0.29, 22.07], [-15.98, -0.29, 22.08], [-10.85, -7.73, 22.42], [-4.34, 1.07, 22.42], [-12.25, -6.36, 22.77], [-7.29, 2.43, 22.77], [-13.06, -0.67, 23.31], [-6.48, 5.32, 23.45], [-13.04, -3.67, 23.51], [-10.97, -2.12, 23.91], [-15.11, -2.11, 24.01], [-4.29, 2.08, 24.1], [-6.71, 6.84, 25.87], [-12.97, -5.73, 25.27], [-6.32, 3.32, 25.14], [-10.79, -4.19, 25.77], [-4.21, 4.59, 25.48], [-1.03, 0.45, 24.78], [-13.05, -1.73, 25.81], [-11.84, -1.61, 28.27], [-4.6, -0.05, 26.6], [-9.5, -0.08, 26.54], [-6.25, 1.1, 26.65], [-3.47, 1.53, 26.88], [-6.23, 8.15, 28.32], [-6.64, 3.84, 27.66], [-9.86, -3.17, 28.03], [-10.98, -6.92, 26.94], [-7.75, 1.82, 28.65], [-10.14, -5.04, 29.74], [-8.74, 0.27, 6.83], [-9.85, 2.34, 7.53], [-8.52, 2.37, 9.66], [-9.31, -1.62, 8.45], [-10.82, 0.36, 8.69], [-8.65, 4.77, 7.93], [-7.73, -5.98, 9.4], [-11.43, 3.01, 9.46], [-6.44, -4.53, 9.76], [-8.51, 4.38, 9.92], [-7.91, -3.21, 10.0], [-5.15, -3.11, 10.11], [-8.24, 4.02, 11.79], [-4.42, -0.22, 11.01], [-8.65, -0.38, 10.68], [-15.21, 1.2, 11.22], [-10.94, 1.03, 11.22], [-8.57, 6.3, 10.45], [-13.02, 2.24, 12.3], [-8.69, -2.44, 12.52], [-4.36, -2.36, 12.45], [-6.56, -0.91, 12.88], [-2.15, -0.97, 12.96], [-6.51, -3.87, 13.01], [-10.07, 1.86, 13.66], [-9.46, -6.94, 13.67], [-8.68, 3.21, 14.01], [-13.02, 3.21, 14.01], [-10.07, 4.58, 14.35], [-9.46, -4.22, 14.36], [-13.02, 1.51, 15.01], [-8.66, -1.45, 15.04], [-4.36, -1.46, 15.08], [-10.85, 0.03, 15.44], [-15.19, 0.03, 15.44], [-6.51, -4.57, 15.7], [-8.69, 1.13, 16.52], [-4.34, -3.47, 16.79], [-8.68, -3.47, 16.79], [-8.66, 6.82, 17.14], [-6.53, -1.99, 17.19], [-8.69, 3.85, 17.21], [-14.42, 0.78, 17.87], [-11.63, 0.78, 17.87], [-13.02, 2.14, 18.22], [-8.68, 2.14, 18.22], [-7.9, -5.29, 18.56], [-11.63, 3.5, 18.57], [-8.68, 0.44, 19.22], [-4.32, -2.52, 19.25], [-8.71, -2.53, 19.29], [-6.51, -1.04, 19.65], [-2.17, -1.04, 19.65], [-8.68, 3.16, 19.91], [-13.03, 0.05, 20.73], [-8.68, -4.54, 20.99], [-10.85, 4.26, 20.99], [-6.49, -3.05, 21.35], [-8.71, 5.73, 21.39], [-13.03, 2.78, 21.42], [-1.39, -0.29, 22.07], [-7.29, -0.29, 22.08], [-8.68, 1.07, 22.42], [-13.02, 1.07, 22.42], [-10.07, 2.43, 22.77], [-9.46, -6.37, 22.77], [-4.39, -0.64, 23.42], [-8.74, -3.59, 23.47], [-10.84, 5.22, 23.53], [-8.71, 6.76, 23.91], [-6.57, -2.17, 23.95], [-12.99, 2.01, 24.14], [-8.99, -1.83, 25.78], [-10.89, 3.16, 25.15], [-8.63, -5.72, 25.12], [-8.7, 4.59, 25.7], [-6.52, -4.33, 25.34], [-10.3, 0.44, 24.85], [-5.73, -1.61, 26.32], [-3.02, -1.27, 26.5], [-13.14, -0.48, 27.33], [-0.26, -0.06, 26.49], [-14.55, 0.67, 26.47], [-13.21, 0.75, 28.88], [-8.75, -0.64, 28.29], [-8.38, -5.18, 27.57], [-8.08, 5.88, 27.95], [-9.89, 1.74, 27.23], [-9.11, -7.22, 28.8], [-8.94, 3.93, 29.28], [-7.68, -5.66, 41.1], [-9.98, -5.34, 39.7], [-8.73, -3.42, 38.31], [-7.64, -5.48, 35.64], [-9.93, -5.14, 34.41], [-15.4, 1.58, 32.92], [-7.6, -5.25, 31.75], [-10.64, 4.74, 41.1], [-6.43, -3.74, 39.7], [-5.18, -1.82, 38.31], [-10.62, 4.91, 35.66], [-6.39, -3.54, 34.42], [-11.83, 3.18, 32.95], [-10.58, 5.16, 31.77], [-7.09, 6.34, 41.1], [-2.88, -2.14, 39.7], [-1.62, -0.22, 38.31], [-7.07, 6.54, 35.67], [-2.87, -1.92, 34.48], [-8.33, 4.84, 33.05], [-7.05, 6.75, 31.78], [-11.04, -3.26, 41.1], [-13.34, -2.94, 39.7], [-12.08, -1.02, 38.31], [-11.0, -3.08, 35.63], [-13.3, -2.72, 34.43], [-12.25, -4.8, 32.98], [-10.98, -2.86, 31.75], [-7.49, -1.66, 41.1], [-9.79, -1.34, 39.7], [-8.53, 0.58, 38.31], [-7.46, -1.48, 35.64], [-9.75, -1.15, 34.4], [-8.68, -3.22, 32.95], [-7.42, -1.25, 31.75], [-3.93, -0.06, 41.1], [-6.23, 0.26, 39.7], [-4.98, 2.17, 38.31], [-3.91, 0.15, 35.68], [-6.21, 0.48, 34.46], [-5.14, -1.6, 32.99], [-3.88, 0.35, 31.78], [-11.24, -7.26, 41.1], [-2.68, 1.86, 39.7], [-12.28, -5.02, 38.31], [-11.17, -7.07, 35.67], [-2.61, 2.07, 34.47], [-1.6, -0.01, 33.02], [-11.23, -6.87, 31.8], [-14.4, -0.86, 41.1], [-16.69, -0.54, 39.7], [-15.44, 1.37, 38.31], [-14.35, -0.66, 35.64], [-16.65, -0.33, 34.42], [-4.75, 6.37, 32.98], [-14.33, -0.5, 31.76], [-10.84, 0.74, 41.1], [-13.14, 1.06, 39.7], [-11.89, 2.97, 38.31], [-10.82, 0.91, 35.63], [-13.11, 1.27, 34.4], [-12.04, -0.81, 32.95], [-10.78, 1.14, 31.72], [-7.29, 2.34, 41.1], [-9.59, 2.66, 39.7], [-8.33, 4.57, 38.31], [-7.26, 2.53, 35.7], [-9.55, 2.85, 34.45], [-8.51, 0.79, 32.97], [-7.2, 2.8, 31.92], [-3.74, 3.94, 41.1], [-6.04, 4.26, 39.7], [-4.78, 6.17, 38.31], [-3.69, 4.14, 35.66], [-6.0, 4.47, 34.48], [-4.9, 2.4, 33.03], [-3.68, 4.34, 31.76]], "largest_force_eV_per_A": 0.026}, "notes_on_the_results": {"warnings": ["Ba₂PdF₆'s bare levels, and so the dipole, are those of its partly filled plane, and may be far from a real surface's. So may the line-up, where the crystals hardly bond.", "The joined cell has rearranged, moving an atom of F in Ba₂PdF₆ by 2.5 Å, and another search could end elsewhere.", "Alone, the slab of Ba₂PdF₆ has rearranged, moving an atom of F by 2.6 Å, much as in the joined cell. Its bare levels are that slab's, and the work is measured against it."]}, "run_times": ["structure search with the learned potential PET-MAD and D3 (257 atoms): 1,169 s on 16 vCPUs (AMD EPYC).", "r²SCAN+rVV10 potentials and edges of a bulk crystal in our DFT code (18 atoms): 8 s on 16 vCPUs (AMD EPYC).", "HSE06 band edges of a bulk crystal in our DFT code (18 atoms): 13 s on 16 vCPUs (AMD EPYC).", "r²SCAN+rVV10 relaxation of a slab in our DFT code, 5 runs (77 to 257 atoms): 113 to 1,630 s each on 16 vCPUs (AMD EPYC, Intel Xeon).", "r²SCAN+rVV10 single point of a slab in our DFT code, 2 runs (257 atoms): 757 to 2,133 s each on 60 vCPUs (Intel Xeon).", "r²SCAN+rVV10 single point of a slab in our DFT code, 3 runs (77 to 180 atoms): 79 to 321 s each on 16 vCPUs (AMD EPYC)."]}